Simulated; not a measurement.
{"formula": "Fr2EuF4", "space_group": "I4/mmm", "property": "orbital make-up of the electronic states", "method": {"name": "r²SCAN, with Löwdin's projections of the states", "program": "our DFT code", "known_error": "In our tests on 61 crystals, our DFT code and VASP agreed within 0.05 eV on a centre and 1 point on a share nine times in ten, but another choice of orbitals often changes a share by 10 to 60% of itself, and typically moves a centre by 0.1 eV, or by 0.3 for an early metal's d and 0.7 for a metal's p."}, "notes": ["Our DFT code projects the states on free atoms' orbitals, made orthogonal by Löwdin's method, and our own script averages over energy, so counts and shares are approximate.", "A shell's centre is the mean energy of the middle 80% of its filled states, over all its element's atoms, and its marks are the means around their 10% and 90% points. Its count includes its share of the bonds, so a formally empty shell has one too.", "What a shell has below the lowest energy that is counted, as in the 2s bands of N, O and F, is left out, so its count can be short.", "Energies are from the Fermi level, and states are counted down to −12 eV. A shell may have gaps between its marks, so its centre is a mean and needn't be a level. Weight in a distant band can pull a mark far out, and the centre too.", "Densities of states are of both spins, and are converged to about 5%, except beside narrow peaks and in dips. Those at the Fermi level are averaged over about 0.1 eV, so beside a steep edge they take in its tail.", "The empty d shell of Fr isn't projected on, though those of Ca, Sr and Ba are. So the other atoms' figures take in part of that weight, and can read up to about a fifth higher than they would beside one of those three.", "The rest of the states lies in shells that aren't named, such as most elements' outer s, or in no orbital, as between the atoms. Most metals' empty p shells aren't projected on, so their neighbours' counts and shares take in part of that weight.", "The d shell of Eu is wide enough to take in part of the neighbours' states, so its weight in the filled states and at the Fermi level can be too high.", "These states are calculated without spin–orbit coupling, which would split Eu 4f.", "The remaining notes are on the crystal's structure and ground state.", "Nearly all the compounds of Fr from which the hull is built are copies of like elements' compounds, so a missing competing phase is likelier than usual.", "r²SCAN can make the volume of a compound of divalent Eu 5% too small.", "r²SCAN can choose the wrong magnetic order in a metal."], "caution": "The crystal's structure or ground state is in some doubt; see the notes after the results.", "values": {"filled_shells": {"Eu 5d": {"electrons_per_atom": 0.8, "centre_eV": -8.0, "lower_mark_eV": -10.6, "upper_mark_eV": -6.7}, "Eu 4f": {"electrons_per_atom": 6.9, "centre_eV": -0.15, "lower_mark_eV": -0.2, "upper_mark_eV": 0.0}, "F 2p": {"electrons_per_atom": 5.7, "centre_eV": -7.02, "lower_mark_eV": -7.9, "upper_mark_eV": -6.4}}, "states_at_the_fermi_level_per_eV_per_atom": null, "mean_states_per_eV_per_atom_in_ranges_from_the_fermi_level": {"−1.5 to 0 eV": 0.67, "−0.3 to 0 eV": 3.33, "0 to 0.3 eV": 0.067, "0 to 1.5 eV": 0.15}, "shares_at_the_fermi_level_percent": {"Eu 4f": 96, "F 2p": 1, "the rest": 3}, "states_at_the_fermi_level_per_eV_per_atom_of_its_element": null}, "structure": {"cell": {"a": 4.767, "c": 15.355}, "sites": [["Fr", "4e", 0, 0, 0.35], ["Eu", "2a", 0, 0, 0], ["F", "4c", 0, 0.5, 0], ["F", "4e", 0, 0, 0.1559]], "relaxed_in": "r²SCAN", "starting_structure": "a guess, made by putting other elements into another crystal's structure, with its cell estimated from like compounds, by learned potentials and a fit to DFT's volumes"}, "ground_state": {"method": "r²SCAN", "program": "our DFT code", "energy_above_hull_meV_per_atom": 2, "magnetic_order": "ferromagnetic", "kind_of_order_is_decided_in_this_method": false}, "notes_on_the_results": {"notes": ["No value is given for the states at the Fermi level, since the states vary too steeply with energy there for an average to describe them.", "Within 1.5 eV of the Fermi level the density of states, per eV and atom and averaged over about 0.1 eV, is highest (3.80) at −0.15 eV. It stays above half of that from −0.28 to −0.03 eV. Unaveraged, it is under 0.002, as in a gap or a very light band, from about −6.19 to −0.39 eV.", "The remaining notes are on the crystal's structure and ground state.", "The magnetic order is undecided, since the lowest states are too close to rank with confidence.", "r²SCAN puts europium's filled 4f states too high, which often closes a gap, and then makes its magnetic order unreliable. In that functional the crystal's electrons nearly fill whole bands, so the real one may well be a semiconductor."]}, "run_times": {"this_property": ["Our DFT code, r²SCAN single point with density of states (7 atoms, 8×8×8 k-mesh, 15×15×15 k-mesh for the density of states, spin-polarised): 78 s on 16 vCPUs (Intel Xeon)."]}}